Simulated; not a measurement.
{"formula": "Y3WO6(BO3)", "space_group": "P6_3", "property": "effective masses", "method": {"name": "r²SCAN without spin–orbit coupling or phonons, as the bare bands' conductivity masses, averaged over each edge's carriers at 300 K", "program": "The DFT code and BoltzTraP2 26.3.1", "known_error": "We have no test on bands as narrow as its holes', whose masses depend strongly on the functional, and whose real carriers often hop as small polarons, while in our tests the electrons' masses of 12 semiconductors were 8% off HSE06's."}, "notes": ["A carrier's mass is the harmonic mean over directions.", "The distance to the next band is the least at one k-point, among the states within 0.1 eV of the edge.", "Spin–orbit coupling on its heavy atoms can change the masses markedly.", "The remaining notes are on the crystal's structure and ground state.", "In a wide-gap oxide of Ti, V, Nb, Ta, Mo or W, the gap in r²SCAN is typically 0 to 15% below the measured edge of absorption, by our tests."], "values": {"electron_mass_mₑ": 2.8, "electron_masses_by_direction_mₑ": {"in the ab plane": 4.4, "along c": 1.7}, "electron_density_of_states_mass_mₑ": 3.0, "effective_density_of_conduction_states_at_300_K_per_cm3": 1.3e+20, "conduction_bottom_at": "Γ", "distance_to_the_next_conduction_band_eV": 0.18, "hole_mass_mₑ": 3.4, "hole_masses_by_direction_mₑ": {"in the ab plane": 7.1, "along c": 1.7}, "hole_density_of_states_mass_mₑ": 6.3, "effective_density_of_valence_states_at_300_K_per_cm3": 4e+20, "valence_top_at": "M", "distance_to_the_next_valence_band_eV": 0.0}, "structure": {"cell": {"a": 8.467, "c": 5.341}, "sites": [["Y", "6c", 0.0822, 0.3579, 0], ["W", "2b", "1/3", "2/3", 0.4587], ["B", "2a", 0, 0, 0.3329], ["O", "6c", 0.0556, 0.1819, 0.3424], ["O", "6c", 0.1331, 0.6175, 0.2252], ["O", "6c", 0.1982, 0.733, 0.6668]], "relaxed_in": "r²SCAN", "starting_structure": "a guess, made by putting other elements into another crystal's structure, and relaxing or resizing it with learned potentials"}, "ground_state": {"method": "r²SCAN", "program": "dft", "energy_above_hull_meV_per_atom": 9, "magnetic_order": "none"}, "run_times": {"this_property": ["r²SCAN single point with band energies, 5 runs (28 atoms, 45 k-points): from 11 s (bands at 25 k-points) to 81 s (bands at 320 k-points) on 16 vCPUs (AMD EPYC), summing to 3.7 min.", "BoltzTraP2, band interpolation and Boltzmann transport (28 atoms, 10 bands, 149 irreducible k-points): 5 s on 4 vCPUs (AMD EPYC).", "Together these used 59 vCPU-minutes."]}}